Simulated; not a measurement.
{"formula": "RaHI", "space_group": "P4/nmm", "property": "band gap", "method": {"name": "HSE06, without phonons or spin–orbit coupling, but for the values that name the coupling", "program": "dft", "known_error": "In our tests on 150 semiconductors to which it gave 1 to 4 eV, HSE06 missed the measured gap by 0.3 eV on average, and was up to about 1 eV too narrow in ionic ones."}, "notes": ["The change that spin–orbit coupling makes to the gap is from HSE06 made self-consistent with it.", "In our tests on 16 gaps under 4 eV, HSE06 with the coupling was 0.2 eV narrower than measured on average, and it can be 1 eV narrower in an ionic crystal.", "The remaining notes are on the crystal's structure and ground state.", "Nearly all the compounds of Ra from which the hull is built are copies of like elements' compounds, so a missing competing phase is likelier than usual."], "structure": {"origin_choice": 2, "cell": {"a": 4.867, "c": 7.799}, "sites": [["Ra", "2c", 0.25, 0.25, 0.1763], ["H", "2a", 0.75, 0.25, 0], ["I", "2c", 0.25, 0.25, 0.6586]], "relaxed_in": "r²SCAN+rVV10", "starting_structure": "a guess, made by putting other elements into another crystal's structure, with its cell estimated from like compounds, by learned potentials and a fit to DFT's volumes"}, "values": {"band_gap_eV": 3.83, "gap_type": "direct", "valence_top_at": "Z", "conduction_bottom_at": "Z", "least_direct_gap_eV": 3.83, "band_gap_with_spin_orbit_eV": 3.68, "least_direct_gap_with_spin_orbit_eV": 3.68}, "ground_state": {"method": "r²SCAN+rVV10", "program": "dft", "energy_above_hull_meV_per_atom": 0, "band_gap_eV": 3.3, "band_gap_with_spin_orbit_eV": 3.18, "magnetic_order": "none"}, "run_times": {"this_property": ["HSE06 single point with band energies (6 atoms, 32 k-points, bands at 3 k-points): 10 s on 16 vCPUs (AMD EPYC).", "HSE06 single point (6 atoms, 32 k-points): 10 s on 16 vCPUs (Intel Xeon).", "HSE06+SOC single point (6 atoms, 32 k-points): 4.2 min on 16 vCPUs (Intel Xeon).", "Together these used 72 vCPU-minutes."]}}